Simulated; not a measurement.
{"material": "Cmc2₁ Ca₃Ti₂O₇(100) on P4/nmm SrTiN₂(001)", "family": "junctions of semiconductors and insulators", "design": {"substrate": "SrTiN2", "film": "Ca3Ti2O7", "fit": 1}, "method": "One abrupt interface between two stoichiometric slabs in vacuum, at 0 K, with the film strained to the substrate. Indices are on the axes of each space group's standard setting. Each crystal was relaxed beforehand in r²SCAN+rVV10 in VASP. The learned potential PET-MAD ranked its faces and endings, and with D3 chose the arrangement, and but for magnetic metals and some other magnets set the film's thinning and inner displacements and each slab's far face, which DFT holds as they are. r²SCAN+rVV10 in our DFT code (PAW, 480 eV, dipole correction) relaxed up to 6 Å on each side of the interface, and the same atoms of each slab alone, for up to three pairs of endings. The values are those of the pair with the highest work of separation less the cost of its two cuts, which is the potential's less what the bare slabs gain in DFT. Band edges are those of the unstrained bulk crystals in HSE06, plus any spin–orbit shift from r²SCAN in VASP, lined up by the atoms' potentials in each slab's middle, and followed to the interface along any field there.", "check_against_measurements": {"summary": "The valence offsets were compared with published measurements on 103 pairs, whatever face was measured, and the conduction offsets on 40, many of them derived from measured gaps. They were 0.91 and 0.93 eV off (root mean square). Half of the valence offsets were within 0.38 eV, but 19 missed by over 1 eV, and the worst by 3.9 eV. Sorted afterwards, those with a face that is said to be made neutral by a partly filled plane, or with a warning of a field, did no better than predicting no change, and those with a gap of over 6 eV were about 1.2 eV off. The work and the dipole are unchecked. About a fifth of the library was added after this comparison: most of its magnets, ordered alloys and semimetals, every crystal of over 24 atoms, and those with Pr, Nd or a noble gas.", "properties": {"valence offset": {"bar": "missed, with a mean error in a change of 0.92 eV, against a bar of 0.35 and 1.76 for predicting no change", "least_change_taken_as_resolved": "0.95 eV"}, "conduction offset": {"bar": "missed, with a mean error in a change of 0.70 eV, against a bar of 0.35 and 1.42 for predicting no change", "least_change_taken_as_resolved": "0.95 eV"}}}, "known_limit": "Our DFT code often warns that a k-mesh, which is shifted off Γ, lacks the crystal's symmetry. For 107 bulk crystals with that warning, the HSE06 gaps were within 0.1 eV of VASP's. Its effect on the slabs is untested.", "warnings": ["Nothing tests how far the two crystals would react in time, or whether this interface could be grown. Other faces, endings or oxygen contents can give very different values."], "substrate": {"formula": "SrTiN2", "space_group": "P4/nmm", "lattice_lengths_A": [3.877, 3.877, 7.692], "face": "(001)", "cells_in_the_ending": 1, "outer_planes_before_relaxing": "SrN, Ti at 1.9 Å, N₂ at 2.6 Å", "on_the_relaxed_bare_face": "each element's outermost atom lies at a depth of 0.0 Å for Sr, 0.1 Å for N and 1.9 Å for Ti", "hse06_gap_eV": 1.92, "r2scan_rvv10_gap_without_spin_orbit_coupling_eV": 1.15, "spin_orbit_coupling_included": true, "bare_ionisation_energy_eV": 3.21, "bare_electron_affinity_eV": 1.29}, "film": {"formula": "Ca3Ti2O7", "space_group": "Cmc2_1", "lattice_lengths_A": [19.41, 5.4, 5.436], "face": "(100)", "cells_in_the_ending": 1, "outer_planes_before_relaxing": "Ca₂O₂, Ti₂O₂ at 1.8 Å, O₂ at 2.2 Å", "on_the_relaxed_bare_face": "each element's outermost atom lies at a depth of 0.0 Å for O, 0.2 Å for Ca and 1.8 Å for Ti", "note": "The lattice lengths are the unstrained crystal's, and the bare levels the strained film's.", "hse06_gap_eV": 4.03, "r2scan_rvv10_gap_without_spin_orbit_coupling_eV": 2.87, "spin_orbit_coupling_included": false, "bare_ionisation_energy_eV": 5.45, "bare_electron_affinity_eV": 1.42}, "fit": "1 cell of Ca₃Ti₂O₇(100) on 2 of SrTiN₂(001), with [001] along [110], in 30.1 Å² and 96 atoms; the film is strained by +1.5% and +0.9% in the plane and −0.9% along its normal", "values": {"valence_offset_eV": -1.87, "conduction_offset_eV": 0.24, "work_of_separation_J_per_m2": 1.88, "shortest_distance_across_A": 2.36, "interface_dipole_eV": 0.38, "alignment": "straddling (type I), with the lower conduction edge in SrTiN₂ and the higher valence edge in SrTiN₂"}, "standard_errors": {}, "definitions": {"valence_offset_eV": "The film's valence edge less the substrate's.", "conduction_offset_eV": "The film's conduction edge less the substrate's.", "work_of_separation_J_per_m2": "The energy to part the interface into two relaxed slabs, with the film still strained.", "shortest_distance_across_A": "The shortest distance between an atom of the substrate and one of the film.", "interface_dipole_eV": "How far joining raises the film's levels against the substrate's, from where a common vacuum level puts them."}, "search": ["the learned potential PET-MAD, with D3's dispersion, relaxed 32 placings, and has a work of separation of 1.95 J/m² for this one", "SrTiN₂ ends, before relaxing and in one cell of its face, in SrN, Ti at 1.9 Å, N₂ at 2.6 Å", "Ca₃Ti₂O₇ ends, before relaxing and in one cell of its face, in Ca₂O₂, Ti₂O₂ at 1.8 Å, O₂ at 2.2 Å"], "other_endings": [], "bonding": "shortest distance across 2.36 Å (O–Sr, the film's atom first); contacts within 1.17 times their covalent radii and 0.7 Å of both atoms' shortest: O–Sr 6.7 per nm² at 2.36 Å, Ca–N 6.7 per nm² at 2.53 Å", "structure": {"cell_A": [[3.877, 3.877, 0.0], [-3.877, 3.877, 0.0], [0.0, 0.0, 53.76]], "symbols": "Sr N Ti N N Ti N Sr Sr N Ti N N Ti N Sr Sr N Ti N N Ti N Sr Sr N Ti N N Ti N Sr Sr N Ti N N Ti N Sr Sr N Ti N N Ti N Sr O O Ca Ca O O Ti Ti O O Ca Ca O O O O Ti Ti O O Ca Ca O O O O Ca Ca O O Ti Ti O O Ca Ca O O O O Ti Ti O O Ca Ca O O", "substrate_atoms": 48, "positions_from_the_learned_potential_A": [[0.01, 1.94, 6.86], [-1.93, 3.88, 7.02], [-1.94, 3.88, 8.83], [3.87, 3.88, 9.49], [1.93, 1.94, 9.5], [-0.0, 1.94, 10.15], [0.0, 1.94, 11.98], [-1.94, 3.88, 12.09], [0.0, 1.94, 14.58], [-1.94, 3.88, 14.68], [-1.94, 3.88, 16.51], [0.0, 0.0, 17.18], [1.94, 1.94, 17.18], [0.0, 1.94, 17.84], [0.0, 1.94, 19.67], [-1.94, 3.88, 19.78], [0.0, 1.94, 22.27], [-1.94, 3.88, 22.38], [-1.94, 3.88, 24.2], [-0.0, 0.0, 24.88], [1.94, 1.94, 24.88], [-0.01, 1.95, 25.53], [-0.04, 1.97, 27.35], [-1.94, 3.9, 27.45], [0.01, 5.82, 6.86], [1.94, 3.88, 7.02], [1.94, 3.88, 8.83], [-0.0, 3.88, 9.49], [1.93, 5.82, 9.5], [-0.0, 5.82, 10.15], [-0.0, 5.82, 11.98], [1.94, 3.88, 12.09], [-0.0, 5.82, 14.58], [1.94, 3.88, 14.68], [1.94, 3.88, 16.51], [0.0, 3.88, 17.18], [-1.94, 1.94, 17.18], [-0.0, 5.82, 17.84], [-0.0, 5.82, 19.67], [1.94, 3.88, 19.78], [-0.0, 5.82, 22.27], [1.94, 3.88, 22.38], [1.94, 3.88, 24.2], [-0.0, 3.88, 24.84], [-1.94, 1.94, 24.84], [0.01, 5.81, 25.53], [0.03, 5.78, 27.35], [1.96, 3.87, 27.45], [0.05, 5.34, 46.9], [-0.49, 1.99, 46.9], [-1.76, 3.88, 46.67], [1.95, 4.06, 46.67], [-3.66, 3.77, 45.31], [1.82, 2.17, 45.31], [-0.04, 5.77, 45.07], [-0.04, 1.89, 45.07], [-0.44, 3.75, 44.75], [1.8, 5.38, 44.75], [1.71, 3.66, 43.11], [-2.16, 3.64, 43.11], [0.23, 1.61, 43.13], [-0.34, 6.05, 43.13], [1.81, 5.44, 41.53], [-0.39, 3.76, 41.53], [-0.05, 1.86, 41.22], [-0.06, 5.73, 41.22], [1.82, 2.12, 40.97], [-3.72, 3.77, 40.98], [1.96, 3.97, 39.54], [-1.85, 3.88, 39.54], [-0.45, 2.01, 39.33], [0.06, 5.37, 39.34], [2.0, 3.43, 37.33], [-2.39, 3.95, 37.33], [0.09, 1.94, 37.12], [0.02, 5.91, 37.12], [-1.78, 1.83, 35.69], [-0.12, 4.06, 35.69], [1.88, 3.79, 35.44], [-1.99, 3.8, 35.45], [1.55, 1.82, 35.14], [-0.13, 7.38, 35.14], [-0.23, 5.6, 33.55], [-0.21, 1.7, 33.54], [-1.7, 3.54, 33.52], [1.59, 4.12, 33.52], [-0.13, 7.35, 31.93], [1.52, 1.81, 31.92], [-1.98, 3.83, 31.62], [1.89, 3.83, 31.63], [-0.13, 4.07, 31.33], [-1.75, 1.82, 31.34], [0.02, 5.94, 29.92], [0.12, 1.95, 29.92], [-2.41, 3.94, 29.76], [2.0, 3.41, 29.76]], "relaxed_positions_A": [[0.01, 1.94, 6.86], [-1.93, 3.88, 7.02], [-1.94, 3.88, 8.83], [3.87, 3.88, 9.49], [1.93, 1.94, 9.5], [-0.0, 1.94, 10.15], [0.0, 1.94, 11.98], [-1.94, 3.88, 12.09], [0.0, 1.94, 14.58], [-1.94, 3.88, 14.68], [-1.94, 3.88, 16.51], [0.0, 0.0, 17.18], [1.94, 1.94, 17.18], [0.0, 1.94, 17.84], [0.0, 1.94, 19.67], [-1.94, 3.88, 19.78], [0.0, 1.94, 22.27], [-1.94, 3.88, 22.38], [-1.94, 3.88, 24.2], [-0.0, -0.0, 24.89], [1.94, 1.94, 24.89], [-0.01, 1.94, 25.54], [-0.04, 1.96, 27.36], [-1.96, 3.89, 27.4], [0.01, 5.82, 6.86], [1.94, 3.88, 7.02], [1.94, 3.88, 8.83], [-0.0, 3.88, 9.49], [1.93, 5.82, 9.5], [-0.0, 5.82, 10.15], [0.0, 5.82, 11.98], [1.94, 3.88, 12.09], [0.0, 5.82, 14.58], [1.94, 3.88, 14.68], [1.94, 3.88, 16.51], [0.0, 3.88, 17.18], [-1.94, 1.94, 17.18], [0.0, 5.82, 17.84], [0.0, 5.82, 19.67], [1.94, 3.88, 19.78], [0.0, 5.82, 22.27], [1.94, 3.88, 22.38], [1.94, 3.87, 24.2], [-0.0, 3.87, 24.85], [-1.94, 1.94, 24.85], [0.0, 5.8, 25.54], [0.02, 5.77, 27.36], [1.95, 3.86, 27.4], [0.06, 5.35, 46.88], [-0.47, 2.0, 46.88], [-1.75, 3.89, 46.65], [1.96, 4.07, 46.65], [-3.64, 3.78, 45.29], [1.84, 2.18, 45.29], [-0.03, 5.78, 45.05], [-0.03, 1.9, 45.05], [-0.43, 3.76, 44.73], [1.82, 5.39, 44.73], [1.73, 3.67, 43.09], [-2.15, 3.65, 43.09], [0.25, 1.62, 43.11], [-0.33, 6.06, 43.11], [1.82, 5.45, 41.51], [-0.38, 3.77, 41.51], [-0.04, 1.88, 41.2], [-0.05, 5.74, 41.21], [1.83, 2.13, 40.95], [-3.7, 3.78, 40.96], [1.97, 3.98, 39.52], [-1.84, 3.89, 39.52], [-0.44, 2.03, 39.31], [0.08, 5.38, 39.32], [2.02, 3.45, 37.31], [-2.37, 3.96, 37.31], [0.1, 1.95, 37.1], [0.03, 5.92, 37.1], [-1.77, 1.84, 35.67], [-0.11, 4.07, 35.67], [1.89, 3.81, 35.42], [-1.98, 3.82, 35.43], [1.56, 1.83, 35.12], [-0.12, 7.39, 35.12], [-0.23, 5.61, 33.51], [-0.21, 1.7, 33.51], [-1.69, 3.55, 33.51], [1.6, 4.13, 33.51], [-0.12, 7.36, 31.9], [1.54, 1.83, 31.89], [-1.97, 3.84, 31.6], [1.9, 3.84, 31.6], [-0.11, 4.1, 31.34], [-1.72, 1.84, 31.34], [0.02, 5.95, 29.88], [0.13, 1.96, 29.88], [-2.37, 3.95, 29.73], [2.01, 3.45, 29.73]], "largest_force_eV_per_A": 0.01}, "run_times": ["structure search with the learned potential PET-MAD and D3 (96 atoms): 169 s on 16 vCPUs (AMD EPYC).", "r²SCAN+rVV10 potentials and edges of a bulk crystal in our DFT code, 2 runs (8 to 24 atoms): 9 to 14 s each on 16 vCPUs (AMD EPYC).", "HSE06 band edges of a bulk crystal in our DFT code (8 atoms): 4 s on 16 vCPUs (AMD EPYC).", "HSE06 band edges of a bulk crystal in our DFT code (24 atoms): 19 s on 60 vCPUs (AMD EPYC).", "r²SCAN+rVV10 relaxation of a slab in our DFT code, 3 runs (48 to 96 atoms): 60 to 242 s each on 16 vCPUs (AMD EPYC, Intel Xeon).", "r²SCAN+rVV10 single point of a slab in our DFT code, 3 runs (48 to 96 atoms): 30 to 94 s each on 16 vCPUs (Intel Xeon)."]}